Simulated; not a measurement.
{"material": "Im-3 IrP₃(100) on P4₂/nmc ZrO₂(001)", "family": "junctions of semiconductors and insulators", "design": {"substrate": "ZrO2 P4_2/nmc", "film": "IrP3", "fit": 1}, "method": "One abrupt interface between two stoichiometric slabs in vacuum, at 0 K, with the film strained to the substrate. Indices are on the axes of each space group's standard setting. Each crystal was relaxed beforehand in r²SCAN+rVV10 in VASP. The learned potential PET-MAD ranked its faces and endings, and with D3 chose the arrangement, and but for magnetic metals and some other magnets set the film's thinning and inner displacements and each slab's far face, which DFT holds as they are. r²SCAN+rVV10 in our DFT code (PAW, 480 eV, dipole correction) relaxed up to 6 Å on each side of the interface, and the same atoms of each slab alone, for up to three pairs of endings. The values are those of the pair with the highest work of separation less the cost of its two cuts, which is the potential's less what the bare slabs gain in DFT. Band edges are those of the unstrained bulk crystals in HSE06, plus any spin–orbit shift from r²SCAN in VASP, lined up by the atoms' potentials in each slab's middle, and followed to the interface along any field there.", "check_against_measurements": {"summary": "The valence offsets were compared with published measurements on 103 pairs, whatever face was measured, and the conduction offsets on 40, many of them derived from measured gaps. They were 0.91 and 0.93 eV off (root mean square). Half of the valence offsets were within 0.38 eV, but 19 missed by over 1 eV, and the worst by 3.9 eV. Sorted afterwards, those with a face that is said to be made neutral by a partly filled plane, or with a warning of a field, did no better than predicting no change, and those with a gap of over 6 eV were about 1.2 eV off. The work and the dipole are unchecked. About a fifth of the library was added after this comparison: most of its magnets, ordered alloys and semimetals, every crystal of over 24 atoms, and those with Pr, Nd or a noble gas.", "properties": {"valence offset": {"bar": "missed, with a mean error in a change of 0.92 eV, against a bar of 0.35 and 1.76 for predicting no change", "least_change_taken_as_resolved": "0.95 eV"}, "conduction offset": {"bar": "missed, with a mean error in a change of 0.70 eV, against a bar of 0.35 and 1.42 for predicting no change", "least_change_taken_as_resolved": "0.95 eV"}}}, "warnings": ["Nothing tests how far the two crystals would react in time, or whether this interface could be grown. Other faces, endings or oxygen contents can give very different values."], "caution": "Some of these results are doubtful; see the notes after them.", "substrate": {"formula": "ZrO2", "space_group": "P4_2/nmc", "lattice_lengths_A": [3.596, 3.596, 5.201], "face": "(001)", "cells_in_the_ending": 1, "outer_planes_before_relaxing": "O, Zr at 1.0 Å, O at 2.1 Å, O at 2.6 Å", "on_the_relaxed_bare_face": "each element's outermost atom lies at a depth of 0.0 Å for O and 0.9 Å for Zr", "hse06_gap_eV": 5.69, "r2scan_rvv10_gap_without_spin_orbit_coupling_eV": 4.58, "spin_orbit_coupling_included": true, "bare_ionisation_energy_eV": 8.9, "bare_electron_affinity_eV": 3.21}, "film": {"formula": "IrP3", "space_group": "Im-3", "lattice_lengths_A": [8.019, 8.019, 8.019], "face": "(100)", "cells_in_the_ending": 1, "outer_planes_before_relaxing": "P₂, P₄ at 1.1 Å, Ir₄ at 2.0 Å, P₄ at 2.9 Å (the cut goes through a plane of P₄, and leaves it partly filled, with P₂)", "on_the_relaxed_bare_face": "each element's outermost atom lies at a depth of 0.0 Å for P and 1.4 Å for Ir", "note": "The lattice lengths are the unstrained crystal's, and the bare levels the strained film's.", "hse06_gap_eV": 0.7, "r2scan_rvv10_gap_without_spin_orbit_coupling_eV": 0.28, "spin_orbit_coupling_included": true, "bare_ionisation_energy_eV": 4.96, "bare_electron_affinity_eV": 4.26}, "fit": "1 cell of IrP₃(100) on 5 of ZrO₂(001), with [001] along [120], in 64.7 Å² and 201 atoms; the film is strained by +0.3% and +0.3% in the plane and −0.1% along its normal", "values": {"valence_offset_eV": 4.86, "conduction_offset_eV": -0.14, "work_of_separation_J_per_m2": 0.76, "shortest_distance_across_A": 1.64, "interface_dipole_eV": 0.92, "alignment": "between types I and II, as the two conduction edges are nearly level"}, "standard_errors": {}, "definitions": {"valence_offset_eV": "The film's valence edge less the substrate's.", "conduction_offset_eV": "The film's conduction edge less the substrate's.", "work_of_separation_J_per_m2": "The energy to part the interface into two relaxed slabs, with the film still strained.", "shortest_distance_across_A": "The shortest distance between an atom of the substrate and one of the film.", "interface_dipole_eV": "How far joining raises the film's levels against the substrate's, from where a common vacuum level puts them."}, "search": ["the learned potential PET-MAD, with D3's dispersion, relaxed 32 placings, and has a work of separation of 0.80 J/m² for this one", "ZrO₂ ends, before relaxing and in one cell of its face, in O, Zr at 1.0 Å, O at 2.1 Å, O at 2.6 Å", "IrP₃ ends, before relaxing and in one cell of its face, in P₂, P₄ at 1.1 Å, Ir₄ at 2.0 Å, P₄ at 2.9 Å (the cut goes through a plane of P₄, and leaves it partly filled, with P₂)"], "other_endings": [], "bonding": "shortest distance across 1.64 Å (P–O, the film's atom first); contacts within 1.17 times their covalent radii and 0.7 Å of both atoms' shortest: P–O 1.5 per nm² at 1.64 Å, P–Zr 1.5 per nm² at 2.75 Å", "structure": {"cell_A": [[3.596, 7.192, 0.0], [-7.192, 3.596, 0.0], [0.0, 0.0, 56.0]], "symbols": "O Zr O O Zr O O Zr O O Zr O O Zr O O Zr O O Zr O O Zr O O Zr O O Zr O O Zr O O Zr O O Zr O O Zr O O Zr O O Zr O O Zr O O Zr O O Zr O O Zr O O Zr O O Zr O O Zr O O Zr O O Zr O O Zr O O Zr O O Zr O O Zr O O Zr O O Zr O O Zr O O Zr O O Zr O O Zr O P P P P P P Ir Ir Ir Ir P P P P P P P P P P P P Ir Ir Ir Ir P P P P P P P P P P P P Ir Ir Ir Ir P P P P P P P P P P P P Ir Ir Ir Ir P P P P P P P P P P P P Ir Ir Ir Ir P P P P P P P P P P P P Ir Ir Ir Ir P P P P P P", "substrate_atoms": 105, "positions_from_the_learned_potential_A": [[-1.82, 3.6, 6.87], [-1.81, 5.4, 7.82], [-3.61, 5.4, 8.76], [-1.81, 3.6, 9.49], [-3.61, 3.6, 10.46], [-3.6, 5.4, 11.47], [-1.8, 3.6, 12.07], [-1.8, 5.39, 13.08], [-3.6, 5.39, 14.12], [-1.8, 3.6, 14.64], [-3.6, 3.6, 15.68], [-3.6, 5.39, 16.72], [-1.8, 3.6, 17.24], [-1.8, 5.39, 18.28], [-3.59, 5.49, 19.34], [-1.84, 3.61, 19.93], [-3.62, 3.55, 20.93], [-3.66, 5.36, 21.93], [-1.93, 3.6, 22.73], [-1.84, 5.44, 23.53], [-3.5, 5.61, 24.56], [-1.82, 7.2, 6.87], [-1.81, 9.0, 7.82], [-3.61, 9.0, 8.76], [-1.81, 7.2, 9.49], [-3.61, 7.19, 10.46], [-3.6, 8.99, 11.47], [-1.8, 7.19, 12.07], [-1.8, 8.99, 13.08], [-3.6, 8.99, 14.12], [-1.8, 7.19, 14.64], [-3.6, 7.19, 15.68], [-3.6, 8.99, 16.72], [-1.8, 7.19, 17.24], [-1.8, 8.99, 18.28], [-3.59, 9.03, 19.31], [-1.79, 7.23, 19.94], [-3.59, 7.14, 20.88], [-3.79, 9.02, 21.85], [-1.95, 7.27, 22.62], [-2.28, 9.13, 23.35], [-3.89, 9.0, 24.46], [-5.41, 3.6, 6.87], [-5.41, 5.4, 7.82], [-0.02, 1.81, 8.76], [-5.41, 3.6, 9.49], [3.58, 7.19, 10.46], [-0.01, 1.8, 11.47], [-5.4, 3.6, 12.07], [-5.39, 5.39, 13.08], [0.0, 1.8, 14.12], [-5.39, 3.6, 14.64], [0.0, 0.0, 15.68], [0.0, 1.8, 16.72], [-5.39, 3.6, 17.24], [-5.39, 5.39, 18.28], [-0.0, 1.78, 19.3], [-5.35, 3.62, 19.8], [-7.16, 3.63, 20.76], [-0.37, 1.79, 21.76], [-5.63, 3.7, 22.33], [-5.21, 5.29, 23.62], [0.15, 1.65, 24.42], [1.78, 3.6, 6.87], [1.78, 5.4, 7.82], [-0.02, 5.4, 8.76], [1.78, 3.6, 9.49], [-0.02, 3.6, 10.46], [-0.01, 5.4, 11.47], [1.8, 3.6, 12.07], [1.8, 5.39, 13.08], [0.0, 5.39, 14.12], [-5.39, 7.19, 14.64], [0.0, 3.6, 15.68], [0.0, 5.39, 16.72], [-5.39, 7.19, 17.24], [1.8, 5.39, 18.28], [-0.01, 5.34, 19.32], [1.79, 3.6, 19.91], [-0.01, 3.62, 20.87], [-0.13, 5.4, 21.9], [1.61, 3.48, 22.61], [1.54, 5.31, 23.51], [-0.14, 5.38, 24.56], [1.78, 7.2, 6.87], [-1.81, 1.8, 7.82], [-3.61, 1.81, 8.76], [1.78, 7.2, 9.49], [-0.02, 7.19, 10.46], [-0.01, 8.99, 11.47], [1.8, 7.19, 12.07], [-1.8, 1.8, 13.08], [-3.6, 1.8, 14.12], [1.8, 7.19, 14.64], [0.0, 7.19, 15.68], [-3.6, 1.8, 16.72], [1.8, 7.19, 17.24], [-1.8, 1.8, 18.28], [-3.59, 1.8, 19.39], [1.74, 7.18, 19.93], [-0.0, 7.29, 20.98], [-0.17, 9.05, 22.07], [1.5, 7.19, 22.75], [-1.56, 1.78, 23.51], [-4.91, 3.21, 24.75], [-2.46, 2.04, 49.12], [-4.5, 3.05, 49.13], [2.39, 5.29, 48.45], [1.43, 3.37, 48.45], [-2.6, 6.58, 48.19], [-0.76, 5.67, 48.2], [-2.55, 8.87, 47.69], [-0.81, 3.39, 47.68], [-4.39, 5.18, 47.68], [1.03, 7.08, 47.68], [-6.1, 3.84, 46.86], [-0.86, 1.23, 46.85], [-0.39, 8.71, 46.82], [-2.97, 3.56, 46.82], [-3.72, 8.4, 45.74], [0.36, 3.85, 45.74], [-4.72, 6.39, 45.74], [1.36, 5.86, 45.75], [-2.96, 3.58, 44.59], [-0.41, 8.67, 44.6], [-0.89, 1.23, 44.53], [-6.08, 3.83, 44.53], [-0.79, 3.43, 43.73], [-2.59, 8.82, 43.73], [1.01, 7.02, 43.73], [-4.38, 5.22, 43.73], [-0.69, 5.62, 42.89], [-2.68, 6.62, 42.89], [1.39, 3.28, 42.84], [2.43, 5.38, 42.84], [-1.94, 3.01, 41.72], [-1.43, 9.24, 41.72], [0.67, 8.2, 41.72], [-4.04, 4.05, 41.72], [2.43, 5.37, 40.61], [1.39, 3.28, 40.61], [-2.68, 6.62, 40.55], [-0.68, 5.62, 40.55], [-2.59, 8.82, 39.72], [-0.79, 3.43, 39.72], [-4.38, 5.22, 39.72], [1.01, 7.02, 39.72], [-6.08, 3.83, 38.89], [-0.89, 1.23, 38.89], [-0.41, 8.67, 38.84], [-2.96, 3.58, 38.83], [-3.74, 8.4, 37.72], [0.36, 3.84, 37.72], [-4.73, 6.4, 37.72], [1.36, 5.85, 37.72], [-2.96, 3.58, 36.6], [-0.41, 8.67, 36.6], [-0.89, 1.23, 36.55], [-6.08, 3.83, 36.55], [-0.79, 3.43, 35.72], [-2.59, 8.82, 35.72], [1.01, 7.02, 35.72], [-4.38, 5.22, 35.72], [-0.69, 5.62, 34.88], [-2.68, 6.62, 34.88], [1.39, 3.28, 34.83], [2.43, 5.38, 34.83], [-1.94, 3.01, 33.71], [-1.43, 9.24, 33.71], [0.67, 8.2, 33.71], [-4.04, 4.05, 33.72], [2.43, 5.37, 32.6], [1.39, 3.28, 32.6], [-2.68, 6.62, 32.55], [-0.68, 5.62, 32.55], [-2.59, 8.82, 31.71], [-0.79, 3.43, 31.71], [-4.38, 5.22, 31.71], [1.01, 7.02, 31.71], [-6.08, 3.83, 30.92], [-0.89, 1.23, 30.92], [-0.41, 8.67, 30.85], [-2.96, 3.58, 30.85], [-3.73, 8.39, 29.69], [0.35, 3.84, 29.67], [-4.73, 6.38, 29.68], [1.35, 5.85, 29.69], [-2.94, 3.56, 28.64], [-0.37, 8.68, 28.64], [-0.86, 1.22, 28.58], [-6.1, 3.84, 28.62], [-0.81, 3.38, 27.75], [-2.54, 8.87, 27.76], [1.05, 7.06, 27.75], [-4.39, 5.15, 27.77], [-0.76, 5.66, 27.24], [-2.58, 6.57, 27.28], [1.44, 3.34, 26.84], [2.42, 5.28, 27.03], [-4.51, 3.03, 26.32], [-2.45, 2.0, 26.15]], "relaxed_positions_A": [[-1.82, 3.6, 6.87], [-1.81, 5.4, 7.82], [-3.61, 5.4, 8.76], [-1.81, 3.6, 9.49], [-3.61, 3.6, 10.46], [-3.6, 5.4, 11.47], [-1.8, 3.6, 12.07], [-1.8, 5.39, 13.08], [-3.6, 5.39, 14.12], [-1.8, 3.6, 14.64], [-3.6, 3.6, 15.68], [-3.6, 5.39, 16.72], [-1.8, 3.6, 17.24], [-1.8, 5.39, 18.28], [-3.59, 5.44, 19.31], [-1.83, 3.58, 19.89], [-3.62, 3.55, 20.92], [-3.61, 5.35, 21.91], [-1.84, 3.59, 22.66], [-1.82, 5.42, 23.52], [-3.49, 5.6, 24.53], [-1.82, 7.2, 6.87], [-1.81, 9.0, 7.82], [-3.61, 9.0, 8.76], [-1.81, 7.2, 9.49], [-3.61, 7.19, 10.46], [-3.6, 8.99, 11.47], [-1.8, 7.19, 12.07], [-1.8, 8.99, 13.08], [-3.6, 8.99, 14.12], [-1.8, 7.19, 14.64], [-3.6, 7.19, 15.68], [-3.6, 8.99, 16.72], [-1.8, 7.19, 17.24], [-1.8, 8.99, 18.28], [-3.59, 9.0, 19.29], [-1.79, 7.19, 19.92], [-3.6, 7.13, 20.89], [-3.72, 8.99, 21.83], [-1.88, 7.25, 22.6], [-2.22, 9.11, 23.37], [-3.84, 9.01, 24.42], [-5.41, 3.6, 6.87], [-5.41, 5.4, 7.82], [-0.02, 1.81, 8.76], [-5.41, 3.6, 9.49], [3.58, 7.19, 10.46], [-0.01, 1.8, 11.47], [-5.4, 3.6, 12.07], [-5.39, 5.39, 13.08], [0.0, 1.8, 14.12], [-5.39, 3.6, 14.64], [0.0, 0.0, 15.68], [0.0, 1.8, 16.72], [-5.39, 3.6, 17.24], [-5.39, 5.39, 18.28], [-0.0, 1.76, 19.27], [-5.37, 3.59, 19.79], [-7.17, 3.62, 20.78], [-0.31, 1.78, 21.76], [-5.58, 3.68, 22.32], [-5.21, 5.27, 23.63], [0.14, 1.63, 24.41], [1.78, 3.6, 6.87], [1.78, 5.4, 7.82], [-0.02, 5.4, 8.76], [1.78, 3.6, 9.49], [-0.02, 3.6, 10.46], [-0.01, 5.4, 11.47], [1.8, 3.6, 12.07], [1.8, 5.39, 13.08], [0.0, 5.39, 14.12], [-5.39, 7.19, 14.64], [0.0, 3.6, 15.68], [0.0, 5.39, 16.72], [-5.39, 7.19, 17.24], [1.8, 5.39, 18.28], [-0.01, 5.32, 19.28], [1.79, 3.57, 19.89], [-0.02, 3.6, 20.89], [-0.07, 5.4, 21.88], [1.67, 3.47, 22.58], [1.57, 5.3, 23.52], [-0.11, 5.38, 24.51], [1.78, 7.2, 6.87], [-1.81, 1.8, 7.82], [-3.61, 1.81, 8.76], [1.78, 7.2, 9.49], [-0.02, 7.19, 10.46], [-0.01, 8.99, 11.47], [1.8, 7.19, 12.07], [-1.8, 1.8, 13.08], [-3.6, 1.8, 14.12], [1.8, 7.19, 14.64], [0.0, 7.19, 15.68], [-3.6, 1.8, 16.72], [1.8, 7.19, 17.24], [-1.8, 1.8, 18.28], [-3.6, 1.78, 19.36], [1.75, 7.16, 19.9], [-0.0, 7.27, 20.99], [-0.1, 9.04, 22.04], [1.58, 7.18, 22.7], [-1.57, 1.77, 23.53], [-4.91, 3.25, 24.71], [-2.44, 2.08, 49.12], [-4.47, 3.09, 49.12], [2.41, 5.33, 48.45], [1.45, 3.41, 48.44], [-2.58, 6.62, 48.19], [-0.74, 5.71, 48.2], [-2.53, 8.91, 47.68], [-0.79, 3.44, 47.68], [-4.37, 5.22, 47.68], [1.05, 7.12, 47.68], [-6.08, 3.89, 46.85], [-0.84, 1.27, 46.85], [-0.37, 8.75, 46.82], [-2.95, 3.6, 46.81], [-3.7, 8.44, 45.74], [0.38, 3.89, 45.74], [-4.7, 6.43, 45.74], [1.38, 5.91, 45.74], [-2.94, 3.62, 44.59], [-0.39, 8.71, 44.6], [-0.86, 1.27, 44.53], [-6.05, 3.87, 44.53], [-0.77, 3.47, 43.72], [-2.57, 8.86, 43.72], [1.03, 7.06, 43.72], [-4.36, 5.26, 43.72], [-0.66, 5.66, 42.89], [-2.66, 6.66, 42.89], [1.41, 3.32, 42.84], [2.45, 5.42, 42.84], [-1.92, 3.05, 41.72], [-1.41, 9.28, 41.72], [0.69, 8.24, 41.72], [-4.02, 4.09, 41.72], [2.45, 5.41, 40.6], [1.41, 3.32, 40.61], [-2.66, 6.66, 40.55], [-0.66, 5.67, 40.55], [-2.56, 8.86, 39.72], [-0.77, 3.47, 39.72], [-4.36, 5.26, 39.72], [1.03, 7.06, 39.72], [-6.06, 3.87, 38.88], [-0.87, 1.27, 38.88], [-0.39, 8.71, 38.83], [-2.94, 3.62, 38.83], [-3.71, 8.44, 37.72], [0.39, 3.89, 37.72], [-4.71, 6.44, 37.72], [1.38, 5.89, 37.72], [-2.94, 3.62, 36.6], [-0.39, 8.71, 36.6], [-0.87, 1.27, 36.55], [-6.06, 3.87, 36.55], [-0.77, 3.47, 35.71], [-2.57, 8.86, 35.71], [1.03, 7.06, 35.71], [-4.36, 5.26, 35.71], [-0.66, 5.66, 34.88], [-2.66, 6.66, 34.88], [1.41, 3.32, 34.83], [2.45, 5.42, 34.83], [-1.92, 3.05, 33.71], [-1.41, 9.28, 33.71], [0.69, 8.24, 33.71], [-4.02, 4.09, 33.71], [2.45, 5.41, 32.59], [1.41, 3.32, 32.6], [-2.66, 6.66, 32.54], [-0.66, 5.67, 32.54], [-2.56, 8.86, 31.71], [-0.77, 3.47, 31.71], [-4.36, 5.26, 31.71], [1.03, 7.06, 31.71], [-6.06, 3.87, 30.91], [-0.86, 1.27, 30.9], [-0.39, 8.71, 30.84], [-2.94, 3.61, 30.85], [-3.71, 8.43, 29.69], [0.38, 3.87, 29.67], [-4.71, 6.42, 29.67], [1.38, 5.89, 29.69], [-2.93, 3.58, 28.62], [-0.36, 8.71, 28.61], [-0.85, 1.26, 28.57], [-6.07, 3.88, 28.61], [-0.79, 3.42, 27.73], [-2.52, 8.93, 27.72], [1.07, 7.09, 27.71], [-4.38, 5.18, 27.74], [-0.76, 5.71, 27.23], [-2.57, 6.62, 27.2], [1.45, 3.38, 26.8], [2.43, 5.31, 27.0], [-4.52, 3.08, 26.3], [-2.47, 2.04, 26.12]], "largest_force_eV_per_A": 0.075}, "notes_on_the_results": {"warnings": ["Alone, the slab of IrP₃ has states deep in its gap, as a face that isn't fully reconstructed does. Its bare levels, the dipole and the work may therefore be far from a real surface's, and so may the line-up where the crystals hardly bond.", "The joined cell has rearranged, moving an atom of O in ZrO₂ by 2.0 Å and an atom of P in IrP₃ by 1.3 Å, and another search could end elsewhere.", "Alone, the slab of IrP₃ has rearranged, moving an atom of P by 1.3 Å, much as in the joined cell. Its bare levels are that slab's, and the work is measured against it."]}, "run_times": ["structure search with the learned potential PET-MAD and D3 (201 atoms): 660 s on 16 vCPUs (AMD EPYC).", "r²SCAN+rVV10 potentials and edges of a bulk crystal in our DFT code, 2 runs (6 to 16 atoms): 4 to 5 s each on 16 vCPUs (AMD EPYC).", "HSE06 band edges of a bulk crystal in our DFT code, 2 runs (6 to 16 atoms): 6 to 12 s each on 16 vCPUs (AMD EPYC).", "r²SCAN+rVV10 relaxation of a slab in our DFT code, 3 runs (96 to 201 atoms): 42 to 863 s each on 16 vCPUs (AMD EPYC, Intel Xeon).", "r²SCAN+rVV10 single point of a slab in our DFT code (201 atoms): 169 s on 60 vCPUs (AMD EPYC).", "r²SCAN+rVV10 single point of a slab in our DFT code, 2 runs (96 to 105 atoms): 106 to 123 s each on 16 vCPUs (AMD EPYC, Intel Xeon)."]}